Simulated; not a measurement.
{"subject": "A substitution in water: the Si–O bond of Si(OH)₃–OH, attacked in water by water, helped by ethylenediamine, with 3 further water molecules", "context": "The molecule can be a dissolved product of etching. The etchant is met in amine etchants and strippers. Clusters and etchants are crossed systematically, so this needn't be a workable etch, and one step's rate isn't a film's etch rate.", "cluster_smiles": "O[Si:1](O)(O)[OH:2]", "etchant_smiles": "[OH2:3].NCCN", "numbered_atoms": "1 is the centre, 2 leaves it, and 3 or an atom like it attacks. Protons on N, O, S and halogens are free to move, so the names are of the starting forms.", "total_charge": 0, "method": {"search": "A learned potential (OrbMol-v2), with a correction for the solvent that we fitted to DFT, searched at random for the complexes, intermediates and saddles, with protons passing directly or by way of the other molecules. It kept only paths on which the named etchant breaks the named bond, though a water may bind the centre too, and which leave the cluster's other bonds whole. So an attack by another of the molecules, on another bond or on a capping group may be faster. Most of that search ran on a quicker network that we taught to copy the potential, which then refined the lowest. All structures are closed shells, so no path by way of radicals, or of the solid's own electrons and holes, was searched.", "structures_and_vibrations": "B3LYP-D4 in PySCF, in a C-PCM continuum of water with SMD's radii (but at least 2 Å for metals), then converged the lowest candidates, followed each saddle downhill to both its ends by relaxations in short steps, and gave the vibrations, by differences of its forces. Its basis is def2-SVP on H to F, and def2-TZVP on heavier atoms without the main groups' f functions, with diffuse functions on N, chalcogens and halogens. Every structure, vibration and energy here is from DFT or beyond. ", "energies": "Final energies are single points by PySCF, in the def2-TZVPD basis with density fitting, in SMD's continuum of water at 25 °C, with SMD18's radii for Br and I and at least 2 Å for each metal. Elements past Kr have def2's scalar-relativistic core potentials, and there is no other relativity, no spin–orbit coupling and no counterpoise correction. The second continuum is C-PCM, with 1.2 times the van der Waals radii (1.32 Å for H, and at least 2.4 Å for metals) and no surface tensions. The values in a vacuum are on the same structures. There most ions with two or more negative charges don't bind their last electrons, which only the basis holds in.", "charges_and_bond_orders": "Charges, Wiberg's bond orders (both in intrinsic atomic orbitals) and frontier levels are ωB97M-V's in SMD. Atoms are numbered by their lines in that point's own structure, and angles are in degrees.", "free_energies": "A free energy adds to each method's energy the zero-point and thermal terms of a rigid rotor and harmonic oscillator, with Grimme's free-rotor entropy for soft modes, at 1 mol/L. Each state is the lowest arrangement that was found for it, with no symmetry number or entropy of conformers, so values are for one bond. Changes of conformer and of hydrogen bonds, the moves of protons away from an intermediate's centre or within the reactants' and products' complexes, and a metal's uptake of water are all taken to be fast.", "barriers_and_rates": "The barrier is the largest rise in free energy along the path, from the separate reactants, their complex, or any intermediate that is reached before that rise's top. B3LYP-D4, with estimated thermal terms, judges which minima off the path are so reached. But where such a minimum seemed deep enough to raise the barrier, and its way in lay within about 30 kJ/mol of that top, ωB97M-V at 25 °C settles it for all methods. Every method's barrier is along the path that is lowest by ωB97M-V, which needn't be its own lowest. Rates are Eyring's, with no tunnelling or recrossing. The continuum is that of pure water at 25 °C at every temperature, which is a rough stand-in for a hot or concentrated bath, and its own entropy is counted in the energy. Bringing molecules together costs a gas's entropy here, so a barrier from the separate reactants probably grows too fast with temperature, by roughly 15 kJ/mol in 100 K, and these rates give no reliable activation energy."}, "known_errors": "These calculations missed their check against measurements, in every method. On 31 measured rates of molecules in water, ωB97M-V's barriers are 13 kJ/mol (17%) off on average, which is over a hundredfold in rate. It orders 49 of 53 clearly different pairs of molecules' rates rightly, but its differences are about as far off as the measured ones are large. Against 19 etch rates of Si, Ge and their compounds, each taken as one site's barrier, it's 27 kJ/mol (30%) off, and orders only 16 of 21 clear pairs rightly, so it doesn't predict selectivities. Its 22 activation energies are 30 kJ/mol (51%) too low on average. No molecule tested an oxidation, fluoride's attack on Si, or any bond of Si or Ge but Si–O, and nothing tested HfO₂, ZrO₂, a low-k film or any III–V compound but AlN. For Si–O bonds, ωB97M-V's barriers are 13 kJ/mol (19%) too high on average for four methylsiloxanes with H₃O⁺ and OH⁻, but 30 (30%) too low against six etch rates of silica. Water's own path also runs in such a bath, so a barrier above water's doesn't mean that this etchant slows the step. In our own tests, three new searches in place of the one, with an earlier and less thorough way of following them up, moved 102 barriers by 4 kJ/mol (6%) on average, 13 of them by over 10, and by at most 26. Converging and vibrating the structures again in a triple-zeta basis on every atom moved 21 smaller cases' barriers by 1.2 kJ/mol (1.4%) on average, and by at most 4. The forces leave out the grid's response. Adding it, on a finer grid, moved 34 structures' free energies by 0.3 kJ/mol on average (0.4% of a typical barrier), and by at most 3.", "separate_reactants": {"about": "The zero of every level is the cluster alone at 1 mol/L, and the etchant together with its waters at 1 mol/L, each in the continuum.", "cluster": {"centre": "Si2", "centre's_charge": 1.97, "centre's_neighbours": [{"atoms": "Si2–O5", "group": "OH, which leaves", "length_ang": 1.635, "bond_order": 0.75, "charge": -0.92, "hydrogen_bonds_accepted": 0}, {"atoms": "Si2–O1", "group": "OH", "length_ang": 1.635, "bond_order": 0.75, "charge": -0.92, "hydrogen_bonds_accepted": 0, "angle_from_the_leaving_atom": 114}, {"atoms": "Si2–O3", "group": "OH", "length_ang": 1.635, "bond_order": 0.75, "charge": -0.92, "hydrogen_bonds_accepted": 0, "angle_from_the_leaving_atom": 101}, {"atoms": "Si2–O4", "group": "OH", "length_ang": 1.635, "bond_order": 0.75, "charge": -0.92, "hydrogen_bonds_accepted": 0, "angle_from_the_leaving_atom": 114}], "highest_filled_eV": -11.397, "lowest_empty_eV": 0.559}, "etchant_with_its_waters": {"molecules": "C₂H₈N₂ + 4 H₂O", "highest_filled_eV": -9.673}}, "mechanism": "associative: the centre takes a new group, and the bond breaks afterwards", "lowest_path_found": [{"point": "the reactants' complex", "molecules": "SiH₃O₄⁻ + C₂H₉N₂⁺ + 4 H₂O", "free_energy_at_25_C_kJ_per_mol": {"ωB97M-V": 1.6, "PBE0-D3(BJ)": -5.5, "r²SCAN-D4": -9.1, "LC-ωPBE-D3(BJ)": -0.3, "ωB97M-V in C-PCM": 4.8}, "energy_without_thermal_terms_by_ωB97M-V_kJ_per_mol": -66.6, "centre": "Si2", "centre's_charge": 1.88, "centre's_neighbours": [{"atoms": "Si2–O5", "group": "O, which leaves", "length_ang": 1.596, "bond_order": 0.9, "charge": -1.06, "hydrogen_bonds_accepted": 3}, {"atoms": "Si2–O1", "group": "OH", "length_ang": 1.659, "bond_order": 0.71, "charge": -0.93, "hydrogen_bonds_accepted": 0, "angle_from_the_leaving_atom": 109}, {"atoms": "Si2–O3", "group": "OH", "length_ang": 1.653, "bond_order": 0.73, "charge": -0.95, "hydrogen_bonds_accepted": 0, "angle_from_the_leaving_atom": 115}, {"atoms": "Si2–O4", "group": "OH", "length_ang": 1.655, "bond_order": 0.71, "charge": -0.95, "hydrogen_bonds_accepted": 1, "angle_from_the_leaving_atom": 111}]}, {"point": "saddle 1", "what": "Between the two ends of its descents, Si2–O11 forms and H28 moves from O11 to N10.", "unstable_mode_per_cm": "244i", "that_mode_mostly_changes": ["N10–H28", "O11–H28"], "free_energy_at_25_C_kJ_per_mol": {"ωB97M-V": 51.3, "PBE0-D3(BJ)": 49.3, "r²SCAN-D4": 41.4, "LC-ωPBE-D3(BJ)": 51.0, "ωB97M-V in C-PCM": 49.9}, "energy_without_thermal_terms_by_ωB97M-V_kJ_per_mol": -12.7, "centre": "Si2", "centre's_charge": 1.87, "centre's_neighbours": [{"atoms": "Si2–O5", "group": "OH, which leaves", "length_ang": 1.65, "bond_order": 0.73, "charge": -0.93, "hydrogen_bonds_accepted": 1}, {"atoms": "Si2–O1", "group": "OH", "length_ang": 1.681, "bond_order": 0.68, "charge": -0.88, "hydrogen_bonds_accepted": 1, "angle_from_the_leaving_atom": 120}, {"atoms": "Si2–O3", "group": "OH", "length_ang": 1.718, "bond_order": 0.6, "charge": -0.91, "hydrogen_bonds_accepted": 1, "angle_from_the_leaving_atom": 97}, {"atoms": "Si2–O4", "group": "OH", "length_ang": 1.67, "bond_order": 0.71, "charge": -0.92, "hydrogen_bonds_accepted": 0, "angle_from_the_leaving_atom": 119}, {"atoms": "Si2–O11", "group": "OH₂", "length_ang": 2.032, "bond_order": 0.34, "charge": -0.77, "hydrogen_bonds_accepted": 0, "angle_from_the_leaving_atom": 86}], "other_changing_bonds": [{"atoms": "N10–H28", "length_ang": 1.418, "bond_order": 0.33}, {"atoms": "O11–H28", "length_ang": 1.119, "bond_order": 0.53}]}, {"point": "intermediate 1", "what": "an adduct", "molecules": "SiH₅O₅⁻ + C₂H₉N₂⁺ + 3 H₂O", "free_energy_at_25_C_kJ_per_mol": {"ωB97M-V": 32.6, "PBE0-D3(BJ)": 32.3, "r²SCAN-D4": 26.1, "LC-ωPBE-D3(BJ)": 32.4, "ωB97M-V in C-PCM": 33.3}, "energy_without_thermal_terms_by_ωB97M-V_kJ_per_mol": -45.9, "centre": "Si2", "centre's_charge": 1.85, "centre's_neighbours": [{"atoms": "Si2–O5", "group": "OH, which leaves", "length_ang": 1.683, "bond_order": 0.68, "charge": -0.92, "hydrogen_bonds_accepted": 1}, {"atoms": "Si2–O1", "group": "OH", "length_ang": 1.695, "bond_order": 0.67, "charge": -0.94, "hydrogen_bonds_accepted": 0, "angle_from_the_leaving_atom": 121}, {"atoms": "Si2–O3", "group": "OH", "length_ang": 1.798, "bond_order": 0.53, "charge": -0.91, "hydrogen_bonds_accepted": 1, "angle_from_the_leaving_atom": 90}, {"atoms": "Si2–O4", "group": "OH", "length_ang": 1.698, "bond_order": 0.68, "charge": -0.94, "hydrogen_bonds_accepted": 0, "angle_from_the_leaving_atom": 120}, {"atoms": "Si2–O11", "group": "OH", "length_ang": 1.777, "bond_order": 0.53, "charge": -0.91, "hydrogen_bonds_accepted": 1, "angle_from_the_leaving_atom": 90}]}, {"point": "saddle 2", "what": "Between the two ends of its descents, Si2–O5 breaks, H16 moves from O4 to N10 and H17 moves from N7 to O5.", "unstable_mode_per_cm": "784i", "that_mode_mostly_changes": ["N7–H17", "O5–H17"], "free_energy_at_25_C_kJ_per_mol": {"ωB97M-V": 51.3, "PBE0-D3(BJ)": 50.4, "r²SCAN-D4": 39.8, "LC-ωPBE-D3(BJ)": 51.8, "ωB97M-V in C-PCM": 54.4}, "energy_without_thermal_terms_by_ωB97M-V_kJ_per_mol": -11.1, "centre": "Si2", "centre's_charge": 1.87, "centre's_neighbours": [{"atoms": "Si2–O5", "group": "OH₂, which leaves", "length_ang": 2.178, "bond_order": 0.28, "charge": -0.79, "hydrogen_bonds_accepted": 1}, {"atoms": "Si2–O1", "group": "OH", "length_ang": 1.695, "bond_order": 0.64, "charge": -0.95, "hydrogen_bonds_accepted": 0, "angle_from_the_leaving_atom": 178}, {"atoms": "Si2–O3", "group": "OH", "length_ang": 1.661, "bond_order": 0.72, "charge": -0.91, "hydrogen_bonds_accepted": 0, "angle_from_the_leaving_atom": 85}, {"atoms": "Si2–O4", "group": "OH", "length_ang": 1.645, "bond_order": 0.74, "charge": -0.93, "hydrogen_bonds_accepted": 1, "angle_from_the_leaving_atom": 84}, {"atoms": "Si2–O13", "group": "OH", "length_ang": 1.678, "bond_order": 0.68, "charge": -0.88, "hydrogen_bonds_accepted": 1, "angle_from_the_leaving_atom": 83}], "other_changing_bonds": [{"atoms": "O5–H17", "length_ang": 1.192, "bond_order": 0.45}, {"atoms": "N7–H17", "length_ang": 1.319, "bond_order": 0.41}]}, {"point": "the products' complex", "molecules": "SiH₃O₄⁻ + C₂H₉N₂⁺ + 4 H₂O", "free_energy_at_25_C_kJ_per_mol": {"ωB97M-V": 1.8, "PBE0-D3(BJ)": -7.3, "r²SCAN-D4": -8.6, "LC-ωPBE-D3(BJ)": -1.3, "ωB97M-V in C-PCM": 4.6}, "energy_without_thermal_terms_by_ωB97M-V_kJ_per_mol": -62.6, "centre": "Si2", "centre's_charge": 1.88, "centre's_neighbours": [{"atoms": "Si2–O5", "group": "OH₂, which leaves", "length_ang": 3.704, "bond_order": 0, "charge": -0.81, "hydrogen_bonds_accepted": 1}, {"atoms": "Si2–O1", "group": "O", "length_ang": 1.601, "bond_order": 0.89, "charge": -1.05, "hydrogen_bonds_accepted": 3}, {"atoms": "Si2–O3", "group": "OH", "length_ang": 1.664, "bond_order": 0.7, "charge": -0.93, "hydrogen_bonds_accepted": 0}, {"atoms": "Si2–O4", "group": "OH", "length_ang": 1.643, "bond_order": 0.75, "charge": -0.97, "hydrogen_bonds_accepted": 0}, {"atoms": "Si2–O11", "group": "OH", "length_ang": 1.654, "bond_order": 0.72, "charge": -0.96, "hydrogen_bonds_accepted": 0}]}], "barrier": {"at_25_C_kJ_per_mol": {"ωB97M-V": 51.3, "PBE0-D3(BJ)": 55.9, "r²SCAN-D4": 50.4, "LC-ωPBE-D3(BJ)": 52.1, "ωB97M-V in C-PCM": 54.4}, "range_over_the_methods_kJ_per_mol": 5.5, "that_range_as_percent_of_ωB97M-V's_barrier": 11, "by_ωB97M-V_it_runs": "from the separate reactants to saddle 1", "its_parts_by_ωB97M-V_kJ_per_mol": {"energy_in_a_vacuum": 12.9, "the_continuum": -25.6, "zero_point_energy": 9.9, "thermal_enthalpy": -4.3, "minus_T_times_entropy": 58.4}, "the_same_rise_by_the_structures'_B3LYP-D4_kJ_per_mol": 47.6}, "rates": [{"celsius": 25, "barrier_by_ωB97M-V_kJ_per_mol": 51.3, "log10_of_the_rate_per_second_with_1_mol_per_L_of_etchant": {"ωB97M-V": 3.8, "PBE0-D3(BJ)": 3.0, "r²SCAN-D4": 4.0, "LC-ωPBE-D3(BJ)": 3.7, "ωB97M-V in C-PCM": 3.3}, "log10_of_the_dilute_rate_constant_from_the_separate_reactants_by_ωB97M-V_L_per_mol_s": 3.8}, {"celsius": 80, "barrier_by_ωB97M-V_kJ_per_mol": 62.3, "log10_of_the_rate_per_second_with_1_mol_per_L_of_etchant": {"ωB97M-V": 3.7, "PBE0-D3(BJ)": 3.8, "r²SCAN-D4": 5.1, "LC-ωPBE-D3(BJ)": 3.6, "ωB97M-V in C-PCM": 3.2}}], "another_path": {"mechanism": "associative: the centre takes a new group, and the bond breaks afterwards", "points": ["the reactants' complex", {"point": "saddle 3", "what": "Between the two ends of its descents, Si2–O11 forms and H15 moves from N7 to O3.", "unstable_mode_per_cm": "170i", "that_mode_mostly_changes": ["Si2–O11"], "free_energy_at_25_C_kJ_per_mol": {"ωB97M-V": 52.1, "PBE0-D3(BJ)": 54.7, "r²SCAN-D4": 47.4, "LC-ωPBE-D3(BJ)": 57.2, "ωB97M-V in C-PCM": 47.2}, "energy_without_thermal_terms_by_ωB97M-V_kJ_per_mol": -17.1, "centre": "Si2", "centre's_charge": 1.88, "centre's_neighbours": [{"atoms": "Si2–O5", "group": "OH, which leaves", "length_ang": 1.691, "bond_order": 0.66, "charge": -0.94, "hydrogen_bonds_accepted": 0}, {"atoms": "Si2–O1", "group": "OH", "length_ang": 1.663, "bond_order": 0.71, "charge": -0.92, "hydrogen_bonds_accepted": 0, "angle_from_the_leaving_atom": 102}, {"atoms": "Si2–O3", "group": "OH", "length_ang": 1.637, "bond_order": 0.76, "charge": -0.93, "hydrogen_bonds_accepted": 1, "angle_from_the_leaving_atom": 96}, {"atoms": "Si2–O4", "group": "OH", "length_ang": 1.672, "bond_order": 0.68, "charge": -0.89, "hydrogen_bonds_accepted": 1, "angle_from_the_leaving_atom": 97}, {"atoms": "Si2–O11", "group": "OH₂", "length_ang": 2.238, "bond_order": 0.24, "charge": -0.78, "hydrogen_bonds_accepted": 0, "angle_from_the_leaving_atom": 177}], "other_changing_bonds": [{"atoms": "O3–H15", "length_ang": 1.025, "bond_order": 0.66}]}, {"point": "intermediate 2", "what": "an adduct", "molecules": "SiH₆O₅ + C₂H₈N₂ + 3 H₂O", "free_energy_at_25_C_kJ_per_mol": {"ωB97M-V": 50.6, "PBE0-D3(BJ)": 50.3, "r²SCAN-D4": 43.3, "LC-ωPBE-D3(BJ)": 52.2, "ωB97M-V in C-PCM": 48.4}, "energy_without_thermal_terms_by_ωB97M-V_kJ_per_mol": -19.3, "centre": "Si2", "centre's_charge": 1.86, "centre's_neighbours": [{"atoms": "Si2–O5", "group": "OH, which leaves", "length_ang": 1.695, "bond_order": 0.65, "charge": -0.89, "hydrogen_bonds_accepted": 1}, {"atoms": "Si2–O1", "group": "OH", "length_ang": 1.683, "bond_order": 0.69, "charge": -0.93, "hydrogen_bonds_accepted": 0, "angle_from_the_leaving_atom": 121}, {"atoms": "Si2–O3", "group": "OH", "length_ang": 1.664, "bond_order": 0.72, "charge": -0.93, "hydrogen_bonds_accepted": 1, "angle_from_the_leaving_atom": 120}, {"atoms": "Si2–O4", "group": "OH", "length_ang": 1.74, "bond_order": 0.61, "charge": -0.96, "hydrogen_bonds_accepted": 0, "angle_from_the_leaving_atom": 91}, {"atoms": "Si2–O11", "group": "OH₂", "length_ang": 1.898, "bond_order": 0.41, "charge": -0.75, "hydrogen_bonds_accepted": 0, "angle_from_the_leaving_atom": 85}]}, {"point": "saddle 4", "what": "Between the two ends of its descents, H26 moves from O11 to N10.", "unstable_mode_per_cm": "176i", "that_mode_mostly_changes": ["N10–H26", "O11–H26"], "free_energy_at_25_C_kJ_per_mol": {"ωB97M-V": 49.1, "PBE0-D3(BJ)": 48.1, "r²SCAN-D4": 39.1, "LC-ωPBE-D3(BJ)": 49.3, "ωB97M-V in C-PCM": 48.2}, "energy_without_thermal_terms_by_ωB97M-V_kJ_per_mol": -19.5, "note": "By ωB97M-V, with the thermal terms, it lies under a neighbouring minimum, and so is no barrier from that side.", "centre": "Si2", "centre's_charge": 1.86, "centre's_neighbours": [{"atoms": "Si2–O5", "group": "OH, which leaves", "length_ang": 1.67, "bond_order": 0.71, "charge": -0.93, "hydrogen_bonds_accepted": 1}, {"atoms": "Si2–O1", "group": "OH", "length_ang": 1.677, "bond_order": 0.69, "charge": -0.93, "hydrogen_bonds_accepted": 0, "angle_from_the_leaving_atom": 121}, {"atoms": "Si2–O3", "group": "OH", "length_ang": 1.731, "bond_order": 0.61, "charge": -0.96, "hydrogen_bonds_accepted": 0, "angle_from_the_leaving_atom": 95}, {"atoms": "Si2–O4", "group": "OH", "length_ang": 1.696, "bond_order": 0.66, "charge": -0.89, "hydrogen_bonds_accepted": 1, "angle_from_the_leaving_atom": 118}, {"atoms": "Si2–O11", "group": "OH₂", "length_ang": 1.912, "bond_order": 0.41, "charge": -0.77, "hydrogen_bonds_accepted": 0, "angle_from_the_leaving_atom": 90}], "other_changing_bonds": [{"atoms": "N10–H26", "length_ang": 1.422, "bond_order": 0.32}, {"atoms": "O11–H26", "length_ang": 1.114, "bond_order": 0.53}]}, "intermediate 1", "saddle 2", "the products' complex"], "barrier_at_25_C_kJ_per_mol": {"ωB97M-V": 52.1, "PBE0-D3(BJ)": 60.2, "r²SCAN-D4": 56.5, "LC-ωPBE-D3(BJ)": 57.5, "ωB97M-V in C-PCM": 54.4}}, "other_saddles_or_held_points": {"about": "These are the structures' own B3LYP-D4 energies, with no thermal terms, above the reactants' complex. None is on the paths above.", "list": [{"between": ["intermediate 1", "an adduct"], "is_a_saddle": true, "energy_kJ_per_mol": 81.8, "changing_bonds_ang": ["O–H 1.12", "N–H 1.41"]}, {"between": ["the products' complex", "an adduct"], "is_a_saddle": true, "energy_kJ_per_mol": 108.9, "changing_bonds_ang": ["Si–O 2.15", "O–H 1.05", "O–H 1.47", "O–H 1.50", "N–H 1.11"]}]}, "starts_in_the_search": 9818, "series": ["Si–OH, with OH or OSiH₃ on the centre, in which what changes is the number of OSiH₃ groups on the centre", "Si–OH, with OH or F on the centre, in which what changes is the number of F groups on the centre", "Si(OH)₃ bound to a precursor's leftover group, in which what changes is the group that leaves", "Si–OH, with OH or CH₃ on the centre, in which what changes is the number of CH₃ groups on the centre", "Si(OH)₃–OH with each etchant"], "structures_ang": {"the separate cluster": ["O -0.570 -1.533 0.011", "Si 0.000 -0.001 0.001", "O -1.111 1.107 -0.460", "O 1.263 -0.134 -1.029", "O 0.416 0.558 1.480", "H -1.345 -1.737 0.555", "H -1.536 1.007 -1.324", "H 1.793 0.654 -1.218", "H 1.091 0.079 1.984"], "the reactants' complex": ["O -1.064 2.838 -1.560", "Si -1.045 1.672 -0.380", "O -2.378 1.958 0.554", "O 0.264 1.890 0.609", "O -1.015 0.233 -1.069", "O 0.378 -0.168 -3.300", "N 0.625 -1.483 0.246", "C 2.032 -1.631 -0.217", "C 2.923 -0.467 0.181", "N 2.505 0.810 -0.416", "O -2.758 -1.563 -0.235", "O 0.039 -0.009 2.701", "O -2.702 -0.295 2.165", "H -1.001 3.761 -1.274", "H -2.580 1.260 1.218", "H 1.125 1.499 0.223", "H 0.052 -0.790 -0.327", "H -0.171 0.015 -2.484", "H -0.107 0.251 -4.025", "H 0.560 -1.160 1.233", "H 0.132 -2.381 0.187", "H 2.006 -1.755 -1.310", "H 2.434 -2.553 0.223", "H 2.920 -0.356 1.277", "H 3.951 -0.745 -0.113", "H 2.452 0.725 -1.435", "H 3.217 1.520 -0.230", "H -3.602 -1.458 -0.699", "H -2.826 -0.870 1.364", "H 0.164 0.765 2.108", "H -0.929 -0.170 2.662", "H -3.453 -0.475 2.750", "H -2.147 -0.867 -0.628"], "saddle 1": ["O -0.107 -1.695 1.398", "Si 0.323 -1.762 -0.226", "O -1.004 -2.805 -0.549", "O 1.477 -2.856 -0.737", "O -0.137 -0.542 -1.238", "O -3.523 -1.965 0.171", "N 1.249 1.623 -1.992", "C 0.933 2.842 -1.230", "C 1.582 2.859 0.145", "N 1.126 1.748 1.005", "O 1.884 -0.557 0.263", "O -2.612 0.584 -0.671", "O -2.480 -1.857 2.781", "H 0.455 -1.144 1.958", "H -2.651 -2.304 -0.154", "H 2.382 -2.518 -0.774", "H -1.718 0.242 -0.901", "H -1.034 -3.120 -1.462", "H -3.379 -1.931 1.141", "H 0.905 1.720 -2.949", "H 2.263 1.510 -2.069", "H 1.256 3.756 -1.759", "H -0.163 2.903 -1.121", "H 1.365 3.831 0.617", "H 2.677 2.778 0.045", "H 2.501 -0.897 0.929", "H 1.478 1.880 1.957", "H 1.569 0.465 0.592", "H 0.470 0.245 -1.461", "H -3.071 -0.224 -0.353", "H 0.104 1.752 1.080", "H -2.508 -2.701 3.257", "H -1.613 -1.858 2.309"], "intermediate 1": ["O 0.041 -2.061 1.439", "Si 0.608 -2.010 -0.157", "O -0.747 -3.090 -0.637", "O 1.764 -3.152 -0.652", "O 0.060 -0.835 -1.230", "O -3.272 -2.551 0.089", "N 1.270 1.596 -1.668", "C 0.883 2.720 -0.806", "C 1.501 2.632 0.580", "N 1.029 1.448 1.349", "O 1.919 -0.925 0.353", "O -2.466 0.014 -0.689", "O -1.797 1.392 1.539", "H -0.736 -2.626 1.551", "H -2.332 -2.801 -0.139", "H 1.358 -3.981 -0.941", "H -1.556 -0.286 -0.945", "H -0.837 -3.173 -1.597", "H -3.337 -2.663 1.049", "H 0.896 1.744 -2.607", "H 2.287 1.567 -1.773", "H 1.185 3.697 -1.225", "H -0.216 2.732 -0.721", "H 1.239 3.531 1.154", "H 2.598 2.572 0.518", "H 2.501 -1.323 1.015", "H 1.383 1.486 2.311", "H 1.373 0.530 0.938", "H 0.589 0.014 -1.311", "H -2.898 -0.817 -0.386", "H -0.017 1.424 1.410", "H -2.100 0.913 0.720", "H -2.174 2.281 1.467"], "saddle 2": ["O -2.044 2.383 1.490", "Si -1.601 1.028 0.575", "O -2.731 0.054 1.306", "O -0.014 0.951 1.005", "O -1.119 -0.731 -0.616", "O 1.466 2.550 -0.853", "N -0.355 -2.672 0.780", "C 1.041 -3.103 0.550", "C 2.052 -2.110 1.099", "N 1.946 -0.791 0.462", "O -0.775 4.091 -1.585", "O 0.772 0.258 -2.464", "O -1.971 1.695 -0.919", "H -1.472 3.153 1.374", "H -2.786 -0.852 0.974", "H 0.622 0.197 0.755", "H -0.740 -1.649 0.042", "H 0.788 3.204 -1.136", "H 1.031 2.085 -0.108", "H -0.505 -2.454 1.770", "H -0.999 -3.437 0.558", "H 1.179 -3.226 -0.536", "H 1.219 -4.083 1.021", "H 1.892 -1.985 2.184", "H 3.055 -2.555 0.970", "H 2.068 -0.875 -0.550", "H 2.709 -0.193 0.787", "H -1.307 3.300 -1.328", "H -1.028 4.781 -0.954", "H 1.066 1.066 -1.993", "H 0.142 -0.159 -1.834", "H -1.740 1.152 -1.686", "H -1.861 -1.072 -1.139"], "the products' complex": ["O -1.433 0.176 -0.197", "Si -1.233 1.369 -1.247", "O -2.604 2.285 -1.471", "O -0.090 2.441 -0.756", "O -1.997 -2.248 -1.021", "O -2.253 0.662 2.285", "N 0.666 1.988 1.804", "C 1.808 1.089 2.020", "C 1.920 -0.003 0.966", "N 0.739 -0.909 0.951", "O -0.848 0.826 -2.761", "O 1.391 -0.762 -2.790", "O 0.623 -2.839 -1.174", "H -1.837 -1.292 -0.739", "H -3.390 1.814 -1.785", "H 0.237 2.317 0.198", "H 0.527 -1.269 1.889", "H -1.986 0.475 1.339", "H -2.170 -0.190 2.737", "H -0.199 1.574 2.167", "H 0.805 2.852 2.331", "H 1.783 0.621 3.023", "H 2.735 1.679 1.966", "H 2.009 0.424 -0.043", "H 2.811 -0.613 1.165", "H 0.901 -1.725 0.331", "H -0.136 -0.434 0.553", "H -2.449 -2.192 -1.876", "H -0.050 0.242 -2.804", "H 2.083 -0.285 -2.308", "H 1.184 -1.548 -2.227", "H -0.370 -2.755 -1.181", "H 0.824 -3.772 -1.343"], "saddle 3": ["O -1.400 0.115 2.469", "Si -1.682 0.520 0.881", "O -1.257 -0.552 -0.280", "O -1.712 2.157 0.539", "O -3.350 0.267 0.750", "O -2.561 2.950 -1.970", "N 1.090 -1.628 -0.905", "C 1.790 -2.606 -0.058", "C 2.577 -1.958 1.073", "N 1.721 -1.215 2.010", "O 0.506 0.963 1.038", "O 1.384 1.582 -1.531", "O -0.971 0.782 -2.747", "H -2.183 -0.246 2.912", "H -0.305 -0.914 -0.396", "H -0.873 2.618 0.684", "H -3.903 0.924 1.193", "H -3.516 2.809 -2.053", "H -2.347 2.712 -1.037", "H 1.743 -0.908 -1.227", "H 0.752 -2.093 -1.750", "H 1.040 -3.296 0.365", "H 2.498 -3.219 -0.644", "H 3.314 -1.253 0.650", "H 3.150 -2.754 1.581", "H 2.278 -0.890 2.803", "H 1.009 -1.837 2.403", "H 0.889 1.167 0.153", "H 0.992 0.132 1.386", "H 0.569 1.354 -2.046", "H 1.501 2.536 -1.651", "H -1.566 1.558 -2.630", "H -1.175 0.224 -1.964"], "intermediate 2": ["O -1.452 0.138 2.672", "Si -1.669 0.494 1.042", "O -1.422 -0.718 -0.071", "O -3.400 0.309 1.058", "O -1.825 2.098 0.517", "O -0.996 2.537 -2.069", "N 0.990 -1.435 -1.039", "C 1.909 -2.305 -0.292", "C 2.575 -1.599 0.881", "N 1.606 -1.126 1.888", "O 0.190 0.871 1.097", "O 1.452 1.747 -1.160", "O -2.217 0.015 -2.646", "H -2.283 -0.100 3.106", "H -0.476 -0.964 -0.350", "H -3.698 -0.610 1.062", "H -2.758 2.344 0.430", "H -1.213 3.426 -2.387", "H -1.322 2.492 -1.136", "H 1.471 -0.584 -1.342", "H 0.685 -1.910 -1.890", "H 1.338 -3.173 0.080", "H 2.715 -2.704 -0.935", "H 3.139 -0.724 0.517", "H 3.305 -2.295 1.327", "H 2.101 -0.810 2.725", "H 1.006 -1.898 2.191", "H 0.623 1.212 0.271", "H 0.782 0.033 1.428", "H 0.669 2.130 -1.624", "H 2.032 2.502 -0.977", "H -1.846 0.920 -2.636", "H -2.012 -0.313 -1.740"], "saddle 4": ["O -1.726 -1.157 2.062", "Si -0.932 -1.498 0.624", "O -2.158 -2.617 0.134", "O 0.272 -2.691 0.557", "O -1.113 -0.505 -0.706", "O 0.880 -1.181 -2.571", "N -0.044 1.974 -0.977", "C -0.465 3.137 -0.181", "C 0.047 3.091 1.251", "N -0.486 1.944 2.012", "O 0.407 -0.327 1.323", "O 2.436 -0.150 -0.519", "O 0.865 -3.891 -1.837", "H -2.581 -1.606 2.122", "H -2.043 -2.967 -0.760", "H 1.148 -2.412 0.860", "H 1.169 -0.196 0.703", "H 0.084 -0.956 -2.039", "H 0.937 -2.159 -2.479", "H -0.309 2.117 -1.953", "H 0.976 1.898 -0.973", "H -0.118 4.088 -0.623", "H -1.568 3.170 -0.175", "H -0.218 4.042 1.741", "H 1.148 3.017 1.253", "H 0.022 0.679 1.610", "H -0.247 2.043 3.002", "H 0.592 -3.552 -0.949", "H -0.699 0.419 -0.696", "H 3.157 -0.763 -0.313", "H -1.509 1.934 1.968", "H 1.980 -0.544 -1.305", "H 0.097 -4.382 -2.166"]}, "run_times": ["search by a learned potential (OrbMol-v2) plus a model of solvation (33 atoms): 1,040 s on 32 vCPUs (AMD EPYC).", "convergence of saddles, with the descents to their ends, by B3LYP-D4 in C-PCM water, in PySCF, 8 runs (33 atoms): 462 to 2,281 s each on 8 vCPUs (AMD EPYC, Intel Xeon).", "relaxation of the lowest candidates by B3LYP-D4 in C-PCM water, in PySCF, 6 runs (24 to 33 atoms): 63 to 627 s each on 8 vCPUs (AMD EPYC, Intel Xeon).", "vibrations by B3LYP-D4 in C-PCM water, in PySCF, 8 runs (33 atoms): 717 to 1,235 s each on 32 vCPUs (AMD EPYC).", "def2-TZVPD single points in PySCF, in four functionals in SMD water, and in ωB97M-V also in C-PCM and a vacuum, 11 runs (33 atoms): 705 to 903 s each on 8 vCPUs (AMD EPYC, Intel Xeon).", "search by a learned potential (OrbMol-v2) plus a model of solvation, 2 runs (3 to 9 atoms): 10 to 208 s each on 4 vCPUs (AMD EPYC).", "relaxation of the lowest candidates by B3LYP-D4 in C-PCM water, in PySCF, 2 runs (3 to 9 atoms): 17 to 57 s each on 4 vCPUs (AMD EPYC).", "vibrations by B3LYP-D4 in C-PCM water, in PySCF, 2 runs (3 to 9 atoms): 7 to 62 s each on 4 vCPUs (AMD EPYC).", "search by a learned potential (OrbMol-v2) plus a model of solvation (24 atoms): 1,442 s on 16 vCPUs (AMD EPYC).", "vibrations by B3LYP-D4 in C-PCM water, in PySCF (24 atoms): 399 s on 16 vCPUs (AMD EPYC).", "def2-TZVPD single points in PySCF, in four functionals in SMD water, and in ωB97M-V also in C-PCM and a vacuum, 3 runs (3 to 24 atoms): 18 to 461 s each on 4 vCPUs (AMD EPYC, Intel Xeon)."]}